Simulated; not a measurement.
{"reaction": "Rh(C2H4)2(acac) + HBr → RhH(C2H4)2(acac)Br", "what": "Oxidative addition in the gas: the metal inserts into the Br–H bond of HBr.", "abbreviations": {"acac": "acetylacetonate, C5H7O2"}, "about": "One reaction of two uncharged molecules in the gas. The first is a precursor for atomic layer or chemical vapour deposition, a fragment of one or the product of its earlier exchanges, and the other a co-reactant, etchant, by-product or radical that it may meet. Such reactions run where doses overlap, and are only analogues of those on a surface. The reaction was listed by rule, so the same pair may react faster in another way, and its molecules may never have been made. Each is taken as a monomer, though some, such as BH3 and many of Al's, dimerise. Formulas show which atoms are joined, and no multiple bonds.", "method": {"program": "PySCF 2.15.1, in Gaussian basis sets with density fitting. Elements beyond Kr have scalar-relativistic core potentials, and lighter ones no relativity.", "search": "The learned potential OrbMol-v2 searched each molecule's shapes, conformers and spins. It sought the path from random guesses with the bonds half made, and by drawing the free molecules together, and followed each saddle down on both sides. Isomers of one complex are taken to interconvert freely.", "structures": "The lowest few forms of each molecule and the lowest path's saddles were relaxed in ωB97X-D3(BJ), in def2-TZVP with def2-SVP on C and H. So were that path's intermediates, and the reactants' complex and the deepest one where the potential binds them by over 34 kJ/mol, in one whole spin. That functional also gave the harmonic vibrations (by finite differences), the dipoles, the Mayer bond orders and the Hirshfeld charges, whose free atoms are spherical, spin-restricted Hartree–Fock ones.", "energies": "Single points on those structures in def2-TZVPD, with no counterpoise correction. ωB97M-V is the main method, and each molecule has the spin that is lowest in it. Open shells are unrestricted, and so is a singlet saddle, pair's complex or molecule with a partly filled d shell, where ωB97X-D3(BJ) finds that lower. Those states were tested for stability only in that functional, from which the others start. The d⁰ molecules of Cr, Ru and Os were tested too, unless a doubt says otherwise, but are taken as open shells only where all four functionals prefer that by 8 kJ/mol or more, since exact exchange favours it. Other singlet molecules are restricted and untested. r²SCAN has no exact exchange, and usually puts barriers too low. Spin–orbit coupling is left out, but for the levels of free O, OH and halogen atoms, which are from separate first-order PBE0 runs in our DFT code.", "thermal_terms": "Ideal gases at 1 bar, of rigid rotors with unscaled harmonic vibrations, each in one conformer. The entropy of modes under about 100 cm⁻¹ is damped by Grimme's formula. All the methods share these terms.", "rates": "Transition-state theory from the free reactants over each saddle, with Eckart's tunnelling. That is in series with their meeting, as hard spheres 5 Å across, and with the products' parting, by detailed balance with such a meeting (or for a single product, with its falling apart at kT/h). They're forward rates, in the limit of high pressure, with any complex in a steady state. An error of 10 kJ/mol changes one eightfold at 300 °C. The shared entropies' error can be tenfold too, and isn't in the spread."}, "known_errors": ["Against measurements on small molecules, ωB97M-V missed three of our five marks. Its reaction enthalpies are off by 7 kJ/mol on average (8%) in 27 cases with no transition metal, which passed, and by 20 (24%) in 14 with one, which missed. Its 16 rates of abstraction are off threefold on average, which passed. Its 12 other rates are off twentyfold, and their changes between like cases by 106%, which missed. The worst are its only two of transition metals: Ti(NMe2)4 with NH3 is ten million times too slow, for no known reason, and Fe(CO)4 with H2, which changes spin, 20,000 times too fast. Its 20 activation energies are off by 7 kJ/mol (42%), which missed. In that order CCSD(T), which lacks that Ti case, is off by 6%, 16%, elevenfold, eightfold and 21%. Four more cases have no calculated rate. Nearly all the rates are of silanes and germanes, and none is of Mo, W, Ru, Rh or Ir, nor of an exchange between centres, a silylation, an addition to an oxo or a transfer of O.", "In 47 random cases with a rate, most of them small, a separate search from other random starts gave one over ten times higher in 1 (2%), by 300,000 times, and over ten times lower in 2.", "DFT refines only the potential's lowest saddle for a stage, unless that fails. "], "molecules": {"Rh(C2H4)2(acac)": {"spin": "singlet", "charges_e": ["Rh +0.36"], "dipole_D": 1.29, "symmetry_number": 2}, "HBr": {"spin": "singlet", "reacting_bonds": ["Br–H 1.42 Å, order 0.99"], "charges_e": ["Br -0.10"], "dipole_D": 0.95, "symmetry_number": 1}, "RhH(C2H4)2(acac)Br": {"search": "This form is from a further search, which started from a like molecule's form. It's 10 kJ/mol under the first search's in ωB97M-V, from which the path was sought.", "spin": "singlet", "reacting_bonds": ["Rh–Br 2.44 Å, order 0.91", "Rh–H 1.54 Å, order 0.76"], "charges_e": ["Rh +0.41"], "dipole_D": 5.47, "symmetry_number": 1}}, "the_parted_bond_in_the_product": "Br–H 2.82 Å, order 0.00", "reaction_enthalpy_at_298_K_kJ_mol": {"ωB97M-V": -29.2, "PW6B95-D3(BJ)": -18.6, "PBE0-D3(BJ)": -21.4, "r²SCAN-D4": -31.0, "range": "12.4 kJ/mol, 50% of their mean size", "signs": "agree"}, "of_which_zero_point_kJ_mol": 8.8, "reaction_entropy_at_298_K_J_mol_K": -138.8, "ωB97M-V_reaction_free_energy_at_1_bar_kJ_mol": {"100 °C": 22.9, "200 °C": 37.1, "300 °C": 51.3, "400 °C": 65.4}, "paths": [{"whole_spin": "singlet", "tries": 224, "path": "The lowest found. A lower one may exist.", "stages": [{"saddle_between": "the reactants' complex and the product, by descents on the potential, whose saddle is like this one", "imaginary_mode_cm-1": "471i", "enthalpy_over_the_free_reactants_at_298_K_kJ_mol": {"ωB97M-V": 35.1, "PW6B95-D3(BJ)": 33.5, "PBE0-D3(BJ)": 23.5, "r²SCAN-D4": 4.9, "range": "30.2 kJ/mol, 125% of their mean size", "signs": "agree"}, "of_which_zero_point_kJ_mol": 4.7, "entropy_at_298_K_J_mol_K": -145.3, "parting": ["Br–H 1.88 Å, order 0.31"], "forming": ["Rh–Br 2.64 Å, order 0.64", "Rh–H 1.57 Å, order 0.58"], "charge_on_the_first_reactants_atoms_e": 0.23, "structure_Å": "Rh 0.00 0.00 0.00; C -0.22 -2.15 -0.41; H -1.11 -2.32 -1.02; H -0.22 -2.59 0.59; C 0.95 -1.73 -0.99; H 1.90 -1.81 -0.46; H 1.01 -1.53 -2.06; C -1.59 0.40 -1.31; H -1.60 -0.25 -2.20; H -1.65 1.47 -1.52; C -2.10 -0.10 -0.08; H -2.53 -1.10 0.00; H -2.47 0.62 0.66; C 1.86 -0.54 3.93; H 2.83 -0.92 3.56; H 2.04 0.15 4.76; H 1.29 -1.41 4.28; C 1.12 0.09 2.77; O 0.81 -0.69 1.83; C 0.84 1.48 2.83; H 1.18 2.01 3.71; C 0.11 2.22 1.89; C -0.15 3.69 2.17; H -1.22 3.89 2.05; H 0.39 4.28 1.41; H 0.18 3.99 3.17; O -0.38 1.82 0.79; Br 2.28 1.10 -0.75; H 0.52 0.73 -1.29"}]}], "rates": {"°C": [100, 200, 300, 400], "log10_rate_constant_cm3_per_molecule_and_s": {"ωB97M-V": [-18.9, -17.7, -16.9, -16.3], "PW6B95-D3(BJ)": [-18.7, -17.5, -16.8, -16.2], "PBE0-D3(BJ)": [-17.3, -16.4, -15.9, -15.4], "r²SCAN-D4": [-14.7, -14.4, -14.2, -14.0], "range": [4.2, 3.3, 2.7, 2.3]}, "ωB97M-V_log10_chance_per_collision": [-9.3, -8.2, -7.5, -6.9], "ωB97M-V_limited_at_300_°C_by": "a saddle", "ωB97M-V_tunnelling_factor_at_the_highest_saddle": [1.2, 1.1, 1.1, 1.0]}, "doubts": ["A single product has to lose its energy in collisions, so at a reactor's low pressure the rate can be far lower, or the product may fall apart in another way.", "Some of these results are doubtful; see the notes after them."], "notes_on_the_results": {"doubts": ["On the potential the singlet saddle's descent towards the products stops in a strained form, about 22 kJ/mol over them. The way between the two wasn't sought, so the barrier may be higher."]}, "run_times": ["search over shapes, conformers and spins, with the learned potential OrbMol-v2, 2 runs (27 to 29 atoms): 146 to 285 s each on 16 vCPUs (AMD EPYC).", "ωB97X-D3(BJ) relaxations and vibrations, and single points in four functionals, in PySCF, 3 runs (27 to 29 atoms): 2,553 to 11,124 s each on 16 vCPUs (AMD EPYC, Intel Xeon).", "search over shapes, conformers and spins, with the learned potential OrbMol-v2 (2 atoms): 14 s on 4 vCPUs (AMD EPYC).", "ωB97X-D3(BJ) relaxations and vibrations, and single points in four functionals, in PySCF (2 atoms): 10 s on 4 vCPUs (AMD EPYC).", "search for a reaction's path, with the learned potential OrbMol-v2, 2 runs (29 atoms): 896 to 1,550 s each on 16 vCPUs (AMD EPYC, Intel Xeon).", "ωB97X-D3(BJ) saddle search and vibrations, and single points in four functionals, in PySCF (29 atoms): 4,929 s on 16 vCPUs (AMD EPYC)."]}